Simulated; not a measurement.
{"formula": "La2RuSn2", "space_group": "C2/m", "property": "plasma frequency and Fermi velocity", "method": {"name": "r²SCAN", "program": "The DFT code and BoltzTraP2 26.3.1", "known_error": "In our tests on 28 metals, its plasma frequencies missed the measured ones by 13% in the median and were mostly too high, most of all in the magnets Fe and FeSn, at 1.7 and 2.6 times the measured."}, "notes": ["BoltzTraP2 interpolated the bands from 574 irreducible k-points. The sums over the Fermi surface are at 300 K, without spin–orbit coupling. The plasma frequency is Drude's, unscreened. All electrons are taken to have one mean free path λ, which isn't calculated. Correlations that make electrons heavier are left out.", "These are the figures of the magnetic order that is given, and can change much with that order."], "caution": "The crystal's structure or ground state is in some doubt; see the notes after the results.", "values": {"plasma_frequency_eV": 1.7, "rms_fermi_velocity_1e5_m_per_s": 2.13, "resistivity_times_mean_free_path_1e-16_ohm_m2": 40.0, "lowest_plasma_frequency_eV": 1.37, "highest_plasma_frequency_eV": 1.85, "resistivity_times_mean_free_path_along_best_axis_1e-16_ohm_m2": 34.0, "resistivity_times_mean_free_path_along_worst_axis_1e-16_ohm_m2": 57.4, "spin_polarisation_of_current_percent": 14}, "structure": {"cell": {"a": 11.783, "b": 4.696, "c": 11.538, "beta": 120.52}, "sites": [["La", "4i", -0.0087, 0, 0.1661], ["La", "4i", 0.1856, 0, 0.603], ["Ru", "4i", 0.2764, 0, 0.1167], ["Sn", "4i", 0.3419, 0, 0.9265], ["Sn", "4i", 0.4976, 0, 0.6327]], "relaxed_in": "r²SCAN", "starting_structure": "a guess, made by putting other elements into a structure that a learned potential had relaxed, and scaling its cell"}, "ground_state": {"method": "r²SCAN", "program": "dft", "energy_above_hull_meV_per_atom": 76, "magnetic_order": "ferromagnetic", "kind_of_order_is_decided_in_this_method": false}, "notes_on_the_results": {"notes": ["The plasma frequency is 1.85 eV along b, 1.82 at 11° from the normal to the bc plane and 1.37 at 11° from c, with a root mean square of 1.70.", "The resistivity times λ is 34.0 × 10⁻¹⁶ Ω m² at 9° from the normal to the bc plane, 35.4 along b and 57.4 at 9° from c, with a harmonic mean of 40.0.", "The mean plasma frequency is 1.28 eV for the majority spin and 1.11 eV for the minority spin, which add in squares. In these sums the two spins have 0.40 and 0.26 states per eV and atom, with root-mean-square velocities of 2.07 and 2.22 × 10⁵ m/s. With one relaxation time, the current's spin polarisation is 14%, in favour of the majority spin.", "The remaining notes are on the crystal's structure and ground state.", "The magnetic order is undecided, since the lowest states are too close to rank with confidence. DFT often gives a metal weak moments that the real one lacks, so this one's may not be real."]}, "run_times": {"this_property": ["r²SCAN single point with band energies, 5 runs (10 atoms, 384 k-points, spin-polarised): from 47 s (bands at 88 k-points) to 84 s (bands at 320 k-points) on 16 vCPUs, summing to 5.4 min.", "BoltzTraP2, band interpolation and Boltzmann transport, 3 runs (10 atoms, 11 bands): from 5 s (88 irreducible k-points) to 7 s (574 irreducible k-points) on 4 vCPUs (Intel Xeon), summing to 18 s.", "Together these used 88 vCPU-minutes."]}}